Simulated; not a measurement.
{"series": "Paramagnetic pairs with Sb on a site of Si in silicon, at the charge +1", "what_changes": "its partner (a small v is a vacancy)", "about": "These values are gathered from the members' own records, and the series may have further members that aren't given here. A pair of members is compared in the methods that have both. The methods disagree on it if two put it in opposite orders, each by more than any stated margin, and it's otherwise too close to tell if one is within that margin. Signs are counted likewise. A percentage is null where the mean size is within the margin. Agreement between methods doesn't show that they're right.", "quantities": [{"quantity": "the principal hyperfine coupling of ²⁹Si, for the shell and along the axis where it's largest in HSE06, in MHz", "methods_and_checks": ["These are calculated by DFT in VASP, in HSE06, a dielectric-dependent PBE0, r²SCAN and PBEsol, all at HSE06's static structure, with no spin–orbit coupling. Even in the hybrids, a small isotropic part can be off by tens of per cent or more for that reason, as each record's tests on radicals show. Each cell has one k-point. For the same spin density a coupling goes as 1/S. Against measured couplings, HSE06's median error in size was 7% for nuclei other than transition-metal guests' own, which passed our check, and 39% for those, which missed it: d³ and d⁵ ions were too small, and the d⁷ and d⁸ ions of Co, Ni and Cu too large."], "members": [{"member": "Au_Si, S = 1/2", "note": "another state is close", "HSE06": -154.0, "DD-PBE0": -130.0, "r²SCAN": -151.0, "PBEsol": -109.0}, {"member": "N_i, S = 1/2", "note": "its one k-point may be rough. In PBEsol this coupling differs between the one k-point and a mesh by 21% of the larger.", "HSE06": -247.0, "DD-PBE0": -207.0, "r²SCAN": -269.0, "PBEsol": -156.0}], "agreement": {"margin": 1.0, "all methods": {"on_each_member's_sign": {"agree": 2, "disagree": 0}, "on_each_pair's_order": {"agree": 1, "disagree": 0}}, "DD-PBE0 against HSE06": {"on_each_member's_sign": {"agree": 2, "disagree": 0}, "on_each_pair's_order": {"agree": 1, "disagree": 0}, "mean_difference": 32.0, "mean_absolute_difference_as_percent_of_the_mean_size": 16.0, "mean_absolute_difference_in_changes_between_members_as_percent_of_their_mean_size": 17.2}, "r²SCAN against HSE06": {"on_each_member's_sign": {"agree": 2, "disagree": 0}, "on_each_pair's_order": {"agree": 1, "disagree": 0}, "mean_difference": -9.5, "mean_absolute_difference_as_percent_of_the_mean_size": 6.2, "mean_absolute_difference_in_changes_between_members_as_percent_of_their_mean_size": 26.9}, "PBEsol against HSE06": {"on_each_member's_sign": {"agree": 2, "disagree": 0}, "on_each_pair's_order": {"agree": 1, "disagree": 0}, "mean_difference": 68.0, "mean_absolute_difference_as_percent_of_the_mean_size": 33.9, "mean_absolute_difference_in_changes_between_members_as_percent_of_their_mean_size": 49.5}}}]}